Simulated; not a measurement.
{"property": "local vibrational modes of a defect", "host": "β-Ga₂O₃", "formula": "Ga2O3", "defect": "Si on a site of Ga paired with an interstitial O", "symbol": "Si_Ga–O_i", "charge": "-1", "space_group_of_the_host": "C2/m", "series": ["Local modes of an interstitial O paired with another defect, in β-Ga₂O₃", "Local modes of Si_Ga–O_i in β-Ga₂O₃, by charge", "Local modes of Si_Ga–O_i(-1) across hosts"], "method": "Every value is calculated by DFT, and not measured, in the plane-wave PAW program VASP 6.6.1, and is in the meta-GGA r²SCAN unless it's under another method's name. The cell has 80 sites, on the lattice of r²SCAN in our DFT code, with one mean-value k-point, a cutoff of 500 eV and the PAW files Ga_d_GW, O_GW_new and Si. Its charge has a uniform background, and its forces no correction for that. Each run began with a rough one in PBEsol, from neutral atoms, whose mismatch in charge can set off a BRMIX warning there. The form and spin that it starts from were the lowest at this charge in HSE06, in a search of many sites, shapes and spins in our DFT code, on an earlier build, in which this charge is stable for some Fermi levels. That leaves out states whose carrier spreads into the host's bands. Such a search misses a lower form in about 4% of cases. r²SCAN relaxed that start, and moved each light atom (Si#2 and O#1) by ±0.02 Å along three axes. The other force constants began as the perfect supercell's in r²SCAN, with guessed springs for new bonds. Those that a local mode needs were then calculated, by further moves along it, until at least 95% of it lay along calculated moves. That analysis is by our own code. To compare methods, the screened hybrid HSE06 and the GGAs PBEsol and RPBE were each set to relax the defect in that cell, and to move it there along the highest of those modes, up to three (only the highest of a degenerate set), allowing for a small change in their shape. All keep that one lattice. Each method's own would change its values. There is no dispersion term, spin–orbit coupling, temperature or zero-point expansion of the lattice.", "lab_check": "For modes of heavier atoms, r²SCAN passed a check against 45 measured lines in semiconductors, with none in an oxide. It found no mode for one. Its harmonic values of the rest were 2.0% off on average and 9% at worst, and its changes between defects in one host were 8% off, with the right sign in 269 of the 270 that were over 3%. HSE06 was about 2% off, and PBEsol and RPBE 3 to 4% too low. Over both H and heavier atoms, 45 isotope shifts were 4.6% off. Most of the measured lines were read in abstracts, reviews and tables, and no mode in a gap of the host's bands was among them.", "known_error": "In 95 defects in oxides, nitrides and other crystals with wide gaps, a cell of about twice this size changed local modes by 0.5% on average and 2.6% at most, but for one that relaxed otherwise. A 2×2×2 k-mesh changed those of about 120 defects by 0.2% on average and 3% at most. Harder PAW files at 950 eV changed 115 defects' modes by 0.5% on average and 7% at most. Moving every atom changed three defects' by at most 0.2%. A mode near a band's edge can count as local in one cell and not in another, and one can be missed if it's weakly localised, above all in a gap, or if it lies mostly on a displaced neighbour. Under 1,000 cm⁻¹ HSE06's values, which come from its forces, are now and then rough. ", "definitions": "A local mode here lies outside the perfect crystal's phonon bands (over 1% above their top, or in a gap and 2.5% clear of them), and has at least 30% of its kinetic energy on the light atoms and their neighbours. The defect's other atoms may have modes of their own, which are given apart, and only where they were calculated and lie over 2% above the bands. The point group is that of the atoms within about 3 Å of the defect, to 0.05 Å. Modes that it makes degenerate are given as one, at their mean, since the cell's shape and its k-points can split them, and can lower the point group too. Wavenumbers are harmonic unless they're called anharmonic, and are for each element's commonest isotope. Whether a mode shows in infrared absorption or Raman scattering isn't calculated. A light atom's force constants and own wavenumbers are with every other atom held, along its three principal axes, and aren't lines of a spectrum. Its quartiles are those of the wavenumbers among which its kinetic energy along that axis is shared once all atoms move. Inside the host's bands these are rough, since they rest mostly on the perfect crystal's force constants, and are no sharp lines. A small v is a vacancy.", "notes": ["In the search r²SCAN preferred a somewhat different structure, so in r²SCAN this one may be metastable.", "RPBE has no values, as by our test it relaxed to another structure, or put the unpaired electrons elsewhere."], "structure_in_r²SCAN": {"shape": "One O lies between the sites, with 1 Si at 1.70 Å, 2 Ga at 1.90 to 2.04 Å and 5 O at 2.22 to 2.43 Å. One Si lies on a 4-fold site of Ga, with 5 O at 1.70 to 1.77 Å. Those two atoms are 1.70 Å apart.", "point_group": "C1", "atoms_Å": {"O#1": "0.000 0.000 0.000", "Si#2": "0.966 -1.254 0.610", "O#3": "0.916 -1.742 -1.028", "O#4": "2.107 -0.050 1.042", "O#5": "-0.180 -1.469 1.924", "O#6": "1.936 -2.685 1.004", "Ga#7": "0.961 1.518 0.632", "Ga#8": "0.812 0.080 -1.871", "O#9": "0.715 1.887 -1.190", "O#10": "-2.400 0.144 0.207"}, "largest_force_left_eV/Å": 0.008}, "electrons_in_r²SCAN": {"net_spin_μB": 0, "least_gap_within_one_spin_at_the_k_point_eV": 3.24, "energies_of_other_net_spins_above_it_unrelaxed_eV": {"2 μB": 3.58}}, "top_of_the_host's_phonon_bands_in_r²SCAN": "809 cm⁻¹, from the force constants of a perfect cell of 170 sites. Those lack the long-range field of the longest longitudinal optical waves, which may lie higher, or in a gap. Without that field a gap among the optical bands can also close, and a mode in it then isn't listed.", "local_modes": [{"r²SCAN_wavenumber_cm⁻¹": 936, "degeneracy": 1, "lies": "16% above the host's phonon bands", "shares_of_its_kinetic_energy": {"O#3": 0.57, "O#1": 0.27, "Si#2": 0.06, "O#9": 0.04}, "moves_for_a_longest_of_1": {"O#1": "-0.28 0.63 0.00", "Si#2": "0.08 -0.06 0.23", "O#3": "0.16 -0.63 -0.76", "O#4": "0.09 0.07 0.03", "O#5": "-0.03 -0.02 0.04", "O#6": "0.02 -0.05 0.00", "O#9": "-0.05 -0.19 0.18", "O#10": "0.03 0.01 -0.04"}, "changes_of_bonds_with_those_moves": {"O#1–Si#2": 0.8, "Si#2–O#3": 1.11, "O#1–Ga#7": -0.39, "O#1–O#3": 1.52, "O#1–O#9": -0.68, "O#1–O#4": 0.36}, "isotopes_in_r²SCAN": [{"change": "³⁰Si in place of ²⁸Si at Si#2", "wavenumber_cm⁻¹": 934, "shift_cm⁻¹": -1.9}, {"change": "¹⁸O in place of ¹⁶O at O#1", "wavenumber_cm⁻¹": 924, "shift_cm⁻¹": -12.4}, {"change": "¹⁸O in place of ¹⁶O at O#3", "wavenumber_cm⁻¹": 911, "shift_cm⁻¹": -24.9}], "by_method_cm⁻¹": {"r²SCAN": 936, "HSE06": 935, "PBEsol": 903}, "methods'_range_as_%_of_their_mean": 3.6}, {"r²SCAN_wavenumber_cm⁻¹": 871, "degeneracy": 1, "lies": "8% above the host's phonon bands", "shares_of_its_kinetic_energy": {"O#9": 0.5, "O#3": 0.15, "O#1": 0.13, "Si#2": 0.09, "O#4": 0.02}, "moves_for_a_longest_of_1": {"O#1": "0.08 -0.42 0.28", "Si#2": "-0.07 0.31 0.08", "O#3": "0.06 -0.37 -0.41", "O#4": "-0.16 -0.12 -0.05", "O#5": "0.02 0.00 -0.06", "O#6": "0.01 -0.11 0.02", "Ga#7": "0.01 -0.02 0.05", "O#9": "0.14 0.69 -0.71"}, "changes_of_bonds_with_those_moves": {"O#1–Si#2": -0.69, "Si#2–O#3": 0.66, "Si#2–O#4": -0.39, "Si#2–O#5": -0.13, "Si#2–O#6": 0.37, "O#1–Ga#7": 0.2, "O#1–Ga#8": 0.23, "O#1–O#3": 0.27, "O#1–O#9": 1.42, "O#1–O#4": -0.37}, "isotopes_in_r²SCAN": [{"change": "³⁰Si in place of ²⁸Si at Si#2", "wavenumber_cm⁻¹": 869, "shift_cm⁻¹": -2.4}, {"change": "¹⁸O in place of ¹⁶O at O#1", "wavenumber_cm⁻¹": 865, "shift_cm⁻¹": -6.5}, {"change": "¹⁸O in place of ¹⁶O at O#9", "wavenumber_cm⁻¹": 854, "shift_cm⁻¹": -17.6}], "by_method_cm⁻¹": {"r²SCAN": 871, "HSE06": 871, "PBEsol": 841}, "methods'_range_as_%_of_their_mean": 3.5}, {"r²SCAN_wavenumber_cm⁻¹": 839, "degeneracy": 1, "lies": "4% above the host's phonon bands, but so near them that the longest longitudinal optical waves, which the cell lacks, may reach it", "shares_of_its_kinetic_energy": {"O#4": 0.61, "O#9": 0.1, "O#1": 0.09, "Si#2": 0.09}, "moves_for_a_longest_of_1": {"O#1": "-0.35 0.00 -0.17", "Si#2": "-0.16 -0.21 -0.09", "O#3": "-0.01 0.05 0.04", "O#4": "0.92 0.26 0.29", "O#5": "-0.05 -0.03 0.09", "O#6": "0.08 -0.01 0.03", "O#9": "0.05 0.29 -0.30", "O#10": "0.03 0.01 -0.08"}, "changes_of_bonds_with_those_moves": {"O#1–Si#2": 0.29, "Si#2–O#3": -0.2, "Si#2–O#4": 1.15, "O#1–Ga#7": 0.24, "O#1–O#9": 0.42, "O#1–O#4": 1.34}, "isotopes_in_r²SCAN": [{"change": "³⁰Si in place of ²⁸Si at Si#2", "wavenumber_cm⁻¹": 837, "shift_cm⁻¹": -2.4}, {"change": "¹⁸O in place of ¹⁶O at O#1", "wavenumber_cm⁻¹": 835, "shift_cm⁻¹": -3.9}, {"change": "¹⁸O in place of ¹⁶O at O#4", "no_value": "It then mixes with other modes, or no longer counts as local."}], "by_method_cm⁻¹": {"r²SCAN": 839, "HSE06": 843, "PBEsol": 810}, "methods'_range_as_%_of_their_mean": 4.1}], "light_atoms_in_r²SCAN": [{"atom": "Si#2", "neighbours_Å": {"O#1": 1.696, "O#3": 1.709, "O#4": 1.714, "O#5": 1.757, "O#6": 1.773}, "principal_axes": [{"axis": "-0.21 0.93 -0.32", "force_constant_eV/Å²": 37.2, "own_wavenumber_cm⁻¹": 601, "quartiles_cm⁻¹": [440, 590, 750]}, {"axis": "-0.28 -0.37 -0.89", "force_constant_eV/Å²": 34.0, "own_wavenumber_cm⁻¹": 575, "quartiles_cm⁻¹": [370, 560, 680]}, {"axis": "0.94 0.09 -0.34", "force_constant_eV/Å²": 28.7, "own_wavenumber_cm⁻¹": 529, "quartiles_cm⁻¹": [360, 460, 640]}]}, {"atom": "O#1", "neighbours_Å": {"Si#2": 1.696, "Ga#7": 1.905, "Ga#8": 2.042, "O#3": 2.22, "O#9": 2.343, "O#4": 2.351}, "principal_axes": [{"axis": "-0.43 0.89 -0.15", "force_constant_eV/Å²": 31.4, "own_wavenumber_cm⁻¹": 730, "quartiles_cm⁻¹": [510, 750, 940]}, {"axis": "0.78 0.45 0.44", "force_constant_eV/Å²": 20.0, "own_wavenumber_cm⁻¹": 583, "quartiles_cm⁻¹": [350, 600, 710]}, {"axis": "-0.46 -0.08 0.89", "force_constant_eV/Å²": 15.4, "own_wavenumber_cm⁻¹": 511, "quartiles_cm⁻¹": [340, 380, 640]}]}], "bonds_by_method_Å": {"mean from Si#2 to O#1, O#3, O#4 and O#5": {"r²SCAN": 1.719, "HSE06": 1.717, "PBEsol": 1.728}, "O#1–Si#2": {"r²SCAN": 1.696, "HSE06": 1.691, "PBEsol": 1.705}}, "host_crystal": {"primitive_cell_Å": ["0.0000 3.0398 0.0000", "-1.3888 0.0000 5.6410", "6.1283 -1.5199 0.0022"], "supercell_matrices": {"80 sites": [[-1, 1, -1], [2, 0, -1], [-3, -1, -1]]}}, "run_times": ["r²SCAN relaxation, force constants and local modes, in VASP, in the small cell (81 atoms): 5,131 s on 16 vCPUs (AMD EPYC).", "HSE06 relaxation and displacements, in VASP, in the small cell (81 atoms): 4,616 s on 32 vCPUs (AMD EPYC).", "PBEsol relaxation and displacements, in VASP, in the small cell (81 atoms): 542 s on 16 vCPUs (AMD EPYC).", "RPBE relaxation and displacements, in VASP, in the small cell (81 atoms): 737 s on 16 vCPUs (AMD EPYC).", "r²SCAN single point at another spin, in VASP, in the small cell (81 atoms): 270 s on 16 vCPUs (AMD EPYC)."]}